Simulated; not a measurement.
{"formula": "YZr4Co5", "space_group": "P4/mmm", "property": "orbital make-up of the electronic states", "method": {"name": "r²SCAN, with Löwdin's projections of the states", "program": "our DFT code", "known_error": "In our tests on 61 crystals, our DFT code and VASP agreed within 0.05 eV on a centre and 1 point on a share nine times in ten, but another choice of orbitals often changes a share by 10 to 60% of itself, and typically moves a centre by 0.1 eV, or by 0.3 for an early metal's d and 0.7 for a metal's p."}, "notes": ["Our DFT code projects the states on free atoms' orbitals, made orthogonal by Löwdin's method, and our own script averages over energy, so counts and shares are approximate.", "A shell's centre is the mean energy of the middle 80% of its filled states, over all its element's atoms, and its marks are the means around their 10% and 90% points. Its count includes its share of the bonds, so a formally empty shell has one too.", "Energies are from the Fermi level, and states are counted down to −12 eV, or −17 for Y 4d and Zr 4d. A shell may have gaps between its marks, so its centre is a mean and needn't be a level. Weight in a distant band can pull a mark far out, and the centre too.", "Densities of states are of both spins, and are converged to about 5%, except beside narrow peaks and in dips. Those at the Fermi level are averaged over about 0.1 eV, so beside a steep edge they take in its tail.", "The rest of the states lies in shells that aren't named, such as most elements' outer s, or in no orbital, as between the atoms. Most metals' empty p shells aren't projected on, so their neighbours' counts and shares take in part of that weight.", "The d shell of Y is wide enough to take in part of the neighbours' states, so its weight in the filled states and at the Fermi level can be too high.", "The remaining notes are on the crystal's structure and ground state.", "r²SCAN can give a metal moments that are too large, or that the real one lacks, and can choose the wrong order."], "structure": {"cell": {"a": 3.238, "c": 16.284}, "sites": [["Y", "1a", 0, 0, 0], ["Zr", "2g", 0, 0, 0.2048], ["Zr", "2g", 0, 0, 0.402], ["Co", "1d", 0.5, 0.5, 0.5], ["Co", "2h", 0.5, 0.5, 0.1165], ["Co", "2h", 0.5, 0.5, 0.3053]], "relaxed_in": "r²SCAN", "starting_structure": "a guess, made by putting other elements into a known structure and scaling its cell"}, "values": {"filled_shells": {"Y 4d": {"electrons_per_atom": 2.3, "centre_eV": -1.98, "lower_mark_eV": -3.8, "upper_mark_eV": -0.5}, "Zr 4d": {"electrons_per_atom": 3.2, "centre_eV": -2.37, "lower_mark_eV": -4.1, "upper_mark_eV": -0.7}, "Co 3d": {"electrons_per_atom": 7.8, "centre_eV": -2.29, "lower_mark_eV": -3.6, "upper_mark_eV": -1.2}}, "states_at_the_fermi_level_per_eV_per_atom": 0.45, "mean_states_per_eV_per_atom_in_ranges_from_the_fermi_level": {"−1.5 to 0 eV": 0.95, "−0.3 to 0 eV": 0.48, "0 to 0.3 eV": 0.5, "0 to 1.5 eV": 0.9}, "shares_at_the_fermi_level_percent": {"Zr 4d": 47, "Co 3d": 19, "Y 4d": 10, "the rest": 25}, "states_at_the_fermi_level_per_eV_per_atom_of_its_element": {"Y 4d": 0.43, "Zr 4d": 0.53, "Co 3d": 0.17}}, "ground_state": {"method": "r²SCAN", "program": "our DFT code", "energy_above_hull_meV_per_atom": 0, "magnetic_order": "ferromagnetic"}, "notes_on_the_results": {"notes": ["Within 1.5 eV of the Fermi level the density of states, per eV and atom and averaged over about 0.1 eV, is highest (1.87) at −1.35 eV. Within 1.5 eV of the Fermi level it is lowest (0.45) at +0.05 eV."]}, "run_times": {"this_property": ["Our DFT code, r²SCAN single point with density of states (10 atoms, 363 k-points, 1,600-point k-mesh for the density of states, spin-polarised): 40 s on 16 vCPUs (AMD EPYC)."]}}